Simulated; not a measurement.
{"property": "nucleation of a metal on a surface: a small cluster, flat against heaped", "metal": "Zn", "atoms": 6, "substrate": "θ-TaN(0001), with a full layer of NH in the places of the next N", "series": ["Zn clusters on θ-TaN(0001), with a full layer of NH in the places of the next N, by the number of atoms", "Clusters of 6 atoms on θ-TaN(0001), with a full layer of NH in the places of the next N, by the metal", "Clusters of 6 Zn atoms, by the substrate"], "slab": "The slab was cut from the bulk crystal, with 7 atomic layers, and Ta outermost on both sides before its top was covered. The lowest 3 are held at the bulk's places. Its cell has 108 atoms. θ-TaN has the structure of WC, and isn't the usual hexagonal phase, ε. Barrier films are mostly cubic or amorphous. The full, ordered layer is an idealised ending.", "method": "Plane-wave PAW DFT, with a dipole correction, a 3×3 k-mesh and 0.15 eV of Gaussian smearing, from which the energies are extrapolated to none. PBEsol (cutoff 510 eV) chose the structures. r²SCAN+rVV10 (510 eV) and RPBE (510 eV) relaxed those again wherever they give a value, with no wider search. All are on r²SCAN+rVV10's lattice. In the DFT code each final energy had a search for lower electronic states with collinear spins, which doesn't try every magnetic order. There is no spin–orbit, zero-point or thermal term, and no vibrations were calculated. The free atom is in each method's lowest state, which needn't be the real atom's.", "search": "The learned potentials PET-MAD-S v1.6.0 and PET-OMat-S v1.0.0 (with D3) and a third one relaxed 510 random, grown and altered starts, and any that split or came within 4.3 Å of its periodic image was dropped. PBEsol at 450 eV on a 2×2 k-mesh shifted off Γ began to relax 23 of their low structures, and went on with 9, of which 4 had the full settings. A potential also chose some of the relaxations' steps, but every structure here ends on DFT's own forces (at most 0.06 eV/Å, or 0.08 in the other relaxed methods).", "definitions": "A cluster is heaped if an atom sits on top of others, or stands over 1.2 Å above one and clearly further from the slab, so an upright one counts. Any other is called flat, and can be tilted, puckered or even three-dimensional. Either may be a saddle. One under which a bond of the slab has parted counts apart, as reacted. Reactions, alloying and defects weren't searched for. But for their difference, the energies are of the lower of flat and heaped, and a positive binding is a gain.", "known_errors": "This method missed our own marks against measurements. In r²SCAN+rVV10, dimers' binding on metals had a median error of 47% (0.09 eV; always guessing the measured median gives 34%), too strong in 6 of 14, with the right sign in 10 of 11 changes over 0.1 eV. Lone atoms' binding, nearly all on metals, had a median error of 26% (0.53 eV; always guessing the measured median gives 15%), too strong in 21 of 26, with the right sign in 48 of 62 changes over 0.1 eV. Whether the flat cluster of six is the lower gave the observed wetting in 50 of 59 pairs, and wrongly said 'wets' in 9 and 'does not wet' in 0, while guessing that metals alone are wetted gets 50. No nitride, silica or passivated face was among these. A search of twice the effort from another seed, on 25 random pairs of this sort, ended over 0.1 eV lower for 8 of 129 structures and as much higher for 1 (by at most 1.2 eV, or 11% of that one's binding against free atoms). It found 6 forms that the first hadn't, and missed 3. With a denser mesh (and a metal one layer thicker) or a wider sheet, the binding per atom of 12 clusters of four against free atoms moved by at most 0.09 eV (2%). Heaped less flat moved by at most 0.11 eV (10% of its mean size), but for one case whose new search missed the lowest heap, by 2.0 eV.", "doubts": ["Some of these results are doubtful; see the notes after them."], "energies_eV": {"heaped less flat, for the whole cluster (positive if flat is lower)": {"PBEsol": -1.36, "r²SCAN+rVV10": -1.61, "RPBE": 0.13}, "binding per atom, against lone adatoms": {"PBEsol": 0.56, "r²SCAN+rVV10": 0.6, "RPBE": 0.07}, "binding of the last atom, against a lone adatom": {"PBEsol": 1.08, "r²SCAN+rVV10": 1.29, "RPBE": 0.11}, "energy per atom over the bulk metal": {"PBEsol": 0.9, "r²SCAN+rVV10": 0.88, "RPBE": 0.67}, "binding per atom, against free atoms": {"PBEsol": 0.68, "r²SCAN+rVV10": 0.8, "RPBE": 0.07}, "binding against two clusters, of 4 and 2 atoms": {"PBEsol": 1.62, "r²SCAN+rVV10": 1.78}, "binding against two clusters, of 3 and 3 atoms": {"PBEsol": 2.04, "r²SCAN+rVV10": 2.37, "RPBE": 0.19}}, "agreement_on_the_sign": {"heaped less flat, for the whole cluster (positive if flat is lower)": "the methods disagree", "binding per atom, against lone adatoms": "all 3 methods agree"}, "structures_in_PBEsol": {"surface_cell_ang": [[10.15, 0.0], [-5.07, 8.79]], "flat": {"shape": "planar", "raised_atoms": 0, "distances_between_neighbours_ang": [2.6, 2.6, 2.6, 2.6, 2.6, 2.6, 2.88, 2.88, 2.89], "each_atom's_nearest_in_the_slab_ang": ["H 2.43, H 2.77", "H 2.58, H 2.59, H 2.61", "H 2.57, H 2.59, H 2.62", "H 2.57, H 2.58, H 2.63", "H 2.42, H 2.76, H 2.78", "H 2.43, H 2.78"], "heights_over_the_clean_slab's_highest_atom_but_H_ang": [3.06, 3.0, 3.01, 3.0, 3.04, 3.07], "largest_move_of_a_slab_atom_but_H_ang": 0.01, "bader_charge_e": 0.06, "atoms'_Hirshfeld_moments_muB": [0.0, 0.0, 0.0, 0.0, 0.0, 0.0], "moment_of_the_cell_muB": 0.0, "work_function_eV": 3.74, "binding_within_the_cluster_lifted_off_and_frozen_eV": 1.91, "binding_of_that_frozen_cluster_to_the_slab_eV": 0.84, "distance_to_its_periodic_image_ang": 5.5, "atoms_from_its_middle_ang": ["Zn -1.51 -2.58 0.03", "Zn -1.67 0.01 -0.03", "Zn 0.83 -1.45 -0.02", "Zn 0.84 1.43 -0.03", "Zn -1.48 2.61 0.02", "Zn 3.00 -0.02 0.04"], "nearest_slab_atoms_ang": ["H -0.83 1.45 -2.00", "H -0.82 -1.44 -2.00", "H 1.67 0.00 -2.00", "H -3.38 0.00 -2.00", "H 1.70 -2.93 -2.00", "H 1.70 2.93 -2.00", "H -0.84 4.39 -2.00", "H -3.37 -2.93 -2.00", "H -3.37 2.92 -2.00", "H 4.23 -1.46 -2.00", "H -0.84 -4.39 -2.00", "H 4.23 1.46 -2.00", "N -0.84 1.46 -3.03", "N -0.84 -1.46 -3.03", "N 1.69 0.00 -3.03"]}, "heaped": {"shape": "three-dimensional", "raised_atoms": 4, "distances_between_neighbours_ang": [2.36, 2.45, 2.48, 2.5, 2.53, 2.56, 2.62, 2.76, 2.76], "each_atom's_nearest_in_the_slab_ang": ["H 2.87, H 2.92", "N 2.06, N 2.07, N 2.17, H 2.28, H 2.29, H 2.32", "H 2.69", "N 2.01, N 2.09, H 2.24, H 2.28", "H 2.99, H 3.12, H 3.22", "H 4.53"], "heights_over_the_clean_slab's_highest_atom_but_H_ang": [3.34, 1.32, 3.13, 1.48, 3.47, 5.0], "largest_move_of_a_slab_atom_but_H_ang": 0.12, "bader_charge_e": 1.06, "atoms'_Hirshfeld_moments_muB": [0.0, 0.0, 0.0, 0.0, 0.0, 0.0], "moment_of_the_cell_muB": 0.0, "work_function_eV": 3.6, "binding_within_the_cluster_lifted_off_and_frozen_eV": 1.65, "binding_of_that_frozen_cluster_to_the_slab_eV": 2.46, "distance_to_its_periodic_image_ang": 6.3, "atoms_from_its_middle_ang": ["Zn -2.18 0.68 0.38", "Zn -0.59 0.20 -1.64", "Zn 0.90 -0.84 0.17", "Zn 2.33 -1.72 -1.48", "Zn 0.10 1.77 0.51", "Zn -0.56 -0.09 2.05"], "nearest_slab_atoms_ang": ["N 3.71 -1.24 -2.85", "N -1.35 1.66 -2.88", "N -1.36 -1.29 -2.87", "N 1.18 -2.76 -2.87", "N 1.19 0.25 -2.86", "H 0.76 -3.21 -2.04", "H -1.64 -1.79 -2.01", "H 4.42 -1.06 -2.12", "H -1.63 2.20 -2.05", "H 1.68 0.53 -2.00", "H -3.84 0.22 -1.92", "Ta 2.89 -2.76 -4.16", "H 3.76 -4.25 -1.92", "H 1.18 3.12 -1.93", "Ta -2.21 0.18 -4.17", "Ta 0.35 -1.28 -4.14", "Ta 0.34 1.67 -4.19", "N 3.73 -4.23 -2.94", "Ta 2.89 0.18 -4.19"]}}, "lone_adatom": {"binding_against_the_free_atom_eV": {"PBEsol": 0.13, "r²SCAN+rVV10": 0.2, "RPBE": 0.0}, "in_PBEsol": {"each_atom's_nearest_in_the_slab_ang": ["H 2.53, H 2.56, H 2.56"], "heights_over_the_clean_slab's_highest_atom_but_H_ang": [2.91], "largest_move_of_a_slab_atom_but_H_ang": 0.01, "bader_charge_e": 0.02, "atoms'_Hirshfeld_moments_muB": [0.0], "moment_of_the_cell_muB": 0.0, "work_function_eV": 3.15}}, "free_atom's_unpaired_electrons": {"PBEsol": 0.0, "r²SCAN+rVV10": 0.0, "RPBE": 0.0}, "bulk_metal_cohesive_energy_eV": {"PBEsol": 1.58, "r²SCAN+rVV10": 1.69, "RPBE": 0.74}, "clean_slab_in_PBEsol": {"work_function_eV": 2.85}, "other_runs": "Those of the lone adatom, the clean slab and the other references are in this pair's record of two atoms, and each smaller cluster's in its own.", "notes_on_the_results": {"doubts": ["The lowest clusters of 2 and 3 lie at another depth than this size's, by over 1.5 Å. So a binding that counts from such a one includes a change of place, and can be large and of either sign.", "The lone adatom is only metastable. A separate search found one that stretches or opens a bond of the surface, and is more strongly bound by 0.60 eV in r²SCAN+rVV10 (75% of its binding).", "With 4 and 5 Zn a learned potential gave a lower structure that came too near its periodic image, such as an endless chain, so a larger cell may hold a lower and longer shape.", "The program questioned the state or energy of the flat cluster of 5 in r²SCAN+rVV10 (lower_energy_magnetic_state), the heaped cluster of 5 in r²SCAN+rVV10 (lower_energy_magnetic_state), the flat cluster in r²SCAN+rVV10 (lower_energy_magnetic_state, unconfirmed_state), the heaped cluster in r²SCAN+rVV10 (unconfirmed_state) and the clean slab in r²SCAN+rVV10 (lower_energy_magnetic_state).", "The clean slab is magnetic in r²SCAN+rVV10, which may be an artefact, and the energies there include whatever of that magnetism the metal quenches."]}, "run_times": ["relaxations with a learned potential, and not DFT, 5 runs (114 atoms): 1 to 28 s each on one shared H100.", "search for a cluster's structures on the learned potential PET-MAD-S v1.6.0 (114 atoms): 628 s on 8 vCPUs (AMD EPYC).", "search for a cluster's structures on the learned potential PET-OMat-S v1.0.0 (114 atoms): 570 s on 8 vCPUs (AMD EPYC).", "PBEsol points of a first look at a cluster, in the DFT code, 5 runs (114 atoms): 11 to 18 s each on one H100.", "PBEsol points of a first look at a cluster (first steps chosen on PET-OMat-S v1.0.0, corrected to them), in the DFT code, 13 runs (114 atoms): 16 to 36 s each on one H100.", "PBEsol points of a first look at a cluster (first steps chosen on PET-MAD-S v1.6.0, corrected to them), in the DFT code, 5 runs (114 atoms): 19 to 29 s each on one H100.", "PBEsol points that relax a cluster (first steps chosen on PET-OMat-S v1.0.0, corrected to them), in the DFT code, 5 runs (114 atoms): 18 to 59 s each on one H100.", "PBEsol points that relax a cluster, in the DFT code, 2 runs (114 atoms): 13 to 44 s each on one H100.", "PBEsol points that relax a cluster (first steps chosen on PET-MAD-S v1.6.0, corrected to them), in the DFT code, 2 runs (114 atoms): 43 to 52 s each on one H100.", "PBEsol points that relax a cluster, with the search for lower states (first steps chosen on PET-OMat-S v1.0.0, corrected to them), in the DFT code, 2 runs (114 atoms): 42 to 53 s each on one H100.", "PBEsol points that relax a cluster, with the search for lower states, in the DFT code (114 atoms): 45 s on one H100.", "PBEsol points that relax a cluster, with the search for lower states (first steps chosen on PET-MAD-S v1.6.0, corrected to them), in the DFT code (114 atoms): 45 s on one H100.", "r²SCAN+rVV10 points that relax a cluster, with the search for lower states (first steps chosen on PET-OMat-S v1.0.0, corrected to them), in the DFT code (114 atoms): 236 s on one H100.", "RPBE points that relax a cluster, with the search for lower states (first steps chosen on PET-OMat-S v1.0.0, corrected to them), in the DFT code (114 atoms): 87 s on one H100.", "PBEsol single points of a cluster lifted off its slab, with the search for lower states, in the DFT code, 2 runs (6 atoms): 8 to 11 s each on one H100.", "r²SCAN+rVV10 points that relax a cluster, with the search for lower states (first steps chosen on PET-MAD-S v1.6.0, corrected to them), in the DFT code (114 atoms): 168 s on one H100.", "RPBE points that relax a cluster, with the search for lower states (first steps chosen on PET-MAD-S v1.6.0, corrected to them), in the DFT code (114 atoms): 73 s on one H100."]}